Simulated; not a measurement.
{"property": "how strain changes a point defect's energies", "host": "4H-SiC", "formula": "SiC", "defect": "O on a site of C paired with Ti on a site of Si", "symbol": "O_C–Ti_Si", "method": "Plane-wave PAW DFT, in a supercell of 400 sites with one k-point at Γ, Gaussian smearing of 0.01 eV and no symmetry, at 0 K and without vibrations, dispersion or spin–orbit coupling. Each charge starts from its own lowest site, structure and spin, which a search of many sites, rebonded shapes and random moves had found in r²SCAN and HSE06, without strain and with an older build. HSE06 relaxed the atoms to 0.005 eV/Å without strain, and to 0.01 at each strain of the series. DD-r²SCAN and r²SCAN each moved the atoms again, without strain. Each method has its own lattice and elastic constants, and its cutoff's middle is 510 eV in HSE06, 570 eV in DD-r²SCAN and 570 eV in r²SCAN. DD-r²SCAN is a dielectric-dependent global hybrid on r²SCAN, whose 15.1% of exact exchange is the inverse of r²SCAN's optical permittivity. G₀W₀ gives only the slope of the host's gap, on r²SCAN's orbitals and lattice and among 6×6×2 k-points. Each relaxed cell was searched for lower electronic states, with an open shell's net spin held. A strained one starts from the unstrained structure and magnetic order, so another form may come lower under strain. Dipoles come from the stress less the perfect supercell's, averaged over the defect's own symmetry. Charged formation energies have Kumagai and Oba's correction, with r²SCAN's static permittivity and its slope in the strain. Their dipoles take the band edge's own slope, in place of the program's estimated offset.", "known_error": "Against measurements, and as a share of their mean size, HSE06 missed the volumes of 12 dopants in Si, Ge, GaAs and diamond by 20% on average, the pressure shifts of 16 levels in Si, Ge, GaAs and InP by 19%, and the traceless dipoles of 6 defects in Si and diamond by 26%, with every clear sign right. Most of those levels' shifts are largely the band's own. No other host was checked, and so no oxide or nitride.", "definitions": "Strain and stress are positive in tension. The conventional cell's a lies along x and its b in the plane of x and y, and tensors are listed as xx, yy, zz, yz, xz and xy. The elastic dipole is minus the formation energy's slope in the strain, with the atoms' chemical potentials fixed. The relaxation volume is that energy's slope in the pressure, where 1 Å³ is 6.24 meV/GPa. It's the crystal's change of volume at a fixed number of sites. An atom's listed neighbours are only its nearest, and may leave out bonds that are over about a tenth longer. A charged defect's values depend on where its electrons go, and have the Fermi level tied to the valence band's top unless they name the conduction band. Where a strain splits either edge, dipoles and slopes take its mean, while the series takes the highest valence state and the lowest conduction one. Under biaxial strain the crystal is a film on the named plane with a free face, and under uniaxial stress a bar along the named direction with free sides, both by linear elasticity. Slopes are for the printed orientation under each equivalent plane or direction. The series takes at each sign the one that lowers the energy most, as if the defect could turn. Each charge is oriented and turned by itself, so the difference of two charges' printed slopes needn't be a level's. The values hold only for the printed form and its copies under the host's symmetry. Any form on an unlike site or along an unlike bond (basal instead of along c, or the reverse) wasn't strained, though it can lie close in energy and have slopes of the other sign.", "notes": ["At the charge 0: Another spin lay close in the search, so the spin is uncertain.", "By the search it can also take the charge -1, at which it wasn't strained."], "host_crystal": {"space_group": "P6_3mc", "a_b_c_Å": {"HSE06": [3.073, 3.073, 10.056], "DD-r²SCAN": [3.069, 3.069, 10.048], "r²SCAN": [3.078, 3.078, 10.077]}, "volume_per_atom_Å3": {"HSE06": 10.28, "DD-r²SCAN": 10.25, "r²SCAN": 10.33}, "bulk_modulus_GPa": {"HSE06": 232, "DD-r²SCAN": 235, "r²SCAN": 227}, "elastic_constants_in_HSE06_GPa": {"C11": 528, "C12": 115, "C13": 57, "C33": 577, "C44": 171, "C66": 207}, "band_gap_eV": {"HSE06": 3.15, "DD-r²SCAN": 3.51, "r²SCAN": 2.61}, "gap_under_pressure_meV_per_GPa": {"HSE06": 2.3, "DD-r²SCAN": 3.0, "r²SCAN": 2.3, "G₀W₀": 4.4}, "dipole_to_add_per_unit_charge_for_the_conduction_band_in_HSE06_eV": [-2.6, -2.6, 6.8, 0.0, 0.0, 0.0]}, "states": [{"charge": 2, "net_spin_μB": 0, "structure_in_HSE06": {"point_group_within_0.1_Å": "m", "in_words": "One Ti has 3 C at 1.96 to 2.00 Å and 1 O at 2.04 Å, and lies on a site of Si, which in the perfect crystal has 4 neighbours at a mean 1.88 Å. One O has 3 Si at 1.94 to 1.98 Å and 1 Ti at 2.04 Å, and lies 0.23 Å from a site of C, which in the perfect crystal has 4 neighbours at a mean 1.88 Å.", "nearest_atoms_Å": ["Ti -0.84 -0.49 0.30", "O 0.84 0.49 -0.30", "Si 2.33 -0.54 0.42", "Si 0.69 2.29 0.42", "C -0.90 -2.37 -0.24", "C -2.50 0.41 -0.24", "Si 0.70 0.41 -2.27", "C -0.89 -0.51 2.30"]}, "Bader_charges_and_volumes_in_HSE06": "Ti +1.90 e and 8.5 Å³; O -1.65 e and 12.5 Å³; the perfect host's C -2.87 e and 16.3 Å³; the perfect host's Si +2.87 e and 4.3 Å³", "elastic_dipole_eV": {"HSE06": [10.9, 7.4, -6.8, -1.3, -2.2, 3.1], "DD-r²SCAN": [11.0, 7.3, -6.9, -1.3, -2.2, 3.1], "r²SCAN": [11.2, 7.7, -6.3, -1.2, -2.0, 3.0]}, "relaxation_volume_Å3": {"HSE06": 2.6, "DD-r²SCAN": 2.5, "r²SCAN": 2.9}, "relaxation_volume_with_the_Fermi_level_at_the_conduction_band_Å3": {"HSE06": 3.3, "DD-r²SCAN": 3.5, "r²SCAN": 3.6}, "slopes_of_the_formation_energy": {"meV_per_%_of_biaxial_strain": {"(0 0 1)": {"HSE06": -196, "DD-r²SCAN": -196, "r²SCAN": -200}}, "meV_per_%_of_strain_under_uniaxial_stress": {"[1 0 0], [1 1 0]": {"HSE06": -99, "DD-r²SCAN": -100, "r²SCAN": -101}, "[0 1 0]": {"HSE06": -35, "DD-r²SCAN": -34, "r²SCAN": -39}}}}, {"charge": 1, "net_spin_μB": 1, "structure_in_HSE06": {"point_group_within_0.04_Å": "m", "in_words": "One Ti has 3 C at 2.00 to 2.13 Å and 1 O at 2.12 Å, and lies 0.21 Å from a site of Si, which in the perfect crystal has 4 neighbours at a mean 1.88 Å. One O has 3 Si at 1.91 Å and 1 Ti at 2.12 Å, and lies 0.30 Å from a site of C, which in the perfect crystal has 4 neighbours at a mean 1.88 Å. The largest moments, in μB, are 0.81 on Ti.", "nearest_atoms_Å": ["Ti -0.89 -0.52 0.26", "O 0.89 0.52 -0.26", "Si 2.30 -0.54 0.48", "Si 0.68 2.26 0.48", "Si 0.70 0.40 -2.16", "C -0.89 -2.47 -0.20", "C -2.58 0.46 -0.20", "C -0.90 -0.52 2.39"]}, "Bader_charges_and_volumes_in_HSE06": "Ti +1.70 e and 9.4 Å³; O -1.70 e and 12.4 Å³", "elastic_dipole_eV": {"HSE06": [11.5, 9.4, -3.7, -1.1, -2.0, 1.8], "DD-r²SCAN": [11.6, 9.4, -3.9, -1.1, -1.9, 1.9], "r²SCAN": [11.4, 9.1, -4.0, -0.9, -1.6, 2.0]}, "relaxation_volume_Å3": {"HSE06": 3.9, "DD-r²SCAN": 3.9, "r²SCAN": 3.9}, "relaxation_volume_with_the_Fermi_level_at_the_conduction_band_Å3": {"HSE06": 4.3, "DD-r²SCAN": 4.3, "r²SCAN": 4.2}, "slopes_of_the_formation_energy": {"meV_per_%_of_biaxial_strain": {"(0 0 1)": {"HSE06": -216, "DD-r²SCAN": -217, "r²SCAN": -213}}, "meV_per_%_of_strain_under_uniaxial_stress": {"[1 0 0], [1 1 0]": {"HSE06": -98, "DD-r²SCAN": -100, "r²SCAN": -99}, "[0 1 0]": {"HSE06": -60, "DD-r²SCAN": -60, "r²SCAN": -58}}}}, {"charge": 0, "net_spin_μB": 0, "structure_in_HSE06": {"point_group_within_0.1_Å": "m", "in_words": "One Ti has 2 C at 1.99 Å, 1 O at 2.09 Å, 1 C at 2.22 Å and 1 Si at 2.66 Å, and lies 0.40 Å from a site of Si, which in the perfect crystal has 4 neighbours at a mean 1.88 Å. One O has 2 Si at 1.69 Å and 1 Ti at 2.09 Å, and lies 0.70 Å from a site of C, which in the perfect crystal has 4 neighbours at a mean 1.88 Å.", "nearest_atoms_Å": ["Ti -0.90 -0.52 -0.13", "O 0.90 0.52 0.13", "Si 2.17 -0.57 0.36", "Si 0.60 2.17 0.36", "C -1.04 -2.48 -0.45", "C -2.66 0.34 -0.45", "C -0.98 -0.57 2.09", "Si 0.35 0.20 -2.37"]}, "Bader_charges_and_volumes_in_HSE06": "Ti +1.79 e and 9.0 Å³; O -1.70 e and 11.4 Å³", "elastic_dipole_eV": {"HSE06": [8.4, 4.2, 12.7, 5.6, 9.7, 3.7], "DD-r²SCAN": [8.8, 4.4, 13.0, 5.8, 10.1, 3.8], "r²SCAN": [8.8, 4.6, 12.5, 5.5, 9.6, 3.6]}, "relaxation_volume_Å3": {"HSE06": 5.8, "DD-r²SCAN": 6.0, "r²SCAN": 6.1}, "slopes_of_the_formation_energy": {"meV_per_%_of_biaxial_strain": {"(0 0 1)": {"HSE06": -101, "DD-r²SCAN": -108, "r²SCAN": -112}}, "meV_per_%_of_strain_under_uniaxial_stress": {"[1 0 0], [1 1 0]": {"HSE06": -66, "DD-r²SCAN": -70, "r²SCAN": -70}, "[0 1 0]": {"HSE06": 11, "DD-r²SCAN": 10, "r²SCAN": 5}}}}], "levels": [{"transition": "(+2/+1)", "above_the_valence_band_eV": {"HSE06": 1.56, "DD-r²SCAN": 1.69, "r²SCAN": 1.35}, "growth_of_its_distance_from_the_valence_band_meV_per_GPa": {"HSE06": 8, "DD-r²SCAN": 8, "r²SCAN": 6}, "growth_of_its_distance_from_the_conduction_band_meV_per_GPa": {"HSE06": -6, "DD-r²SCAN": -5, "r²SCAN": -4}}, {"transition": "(+1/0)", "above_the_valence_band_eV": {"HSE06": 2.26, "DD-r²SCAN": 2.38, "r²SCAN": 1.65}, "growth_of_its_distance_from_the_valence_band_meV_per_GPa": {"HSE06": 12, "DD-r²SCAN": 13, "r²SCAN": 14}, "growth_of_its_distance_from_the_conduction_band_meV_per_GPa": {"HSE06": -10, "DD-r²SCAN": -10, "r²SCAN": -12}}], "agreement_of_the_methods": "Each of the defect's volumes and slopes has 3 methods. Of the 18 that aren't close to zero, they agree on every sign, and their range is a median 7% of the largest size. They agree on the order of the charges' volumes.", "series_in_HSE06": {"hydrostatic_pressure": {"volume_change_%": [-1.5, 0.0, 1.5], "pressure_GPa": [3.6, 0.0, -3.38], "band_gap_eV": [3.153, 3.146, 3.138], "charge_+2": {"change_in_formation_energy_meV": [57, 0, -56], "the_same_at_the_conduction_band_meV": [71, 0, -73], "mean_distance_from_Ti_to_its_3_nearest_C_Å": [1.967, 1.975, 1.984], "mean_distance_from_O_to_its_3_nearest_Si_Å": [1.94, 1.954, 1.969]}, "charge_+1": {"change_in_formation_energy_meV": [85, 0, -85], "the_same_at_the_conduction_band_meV": [92, 0, -93], "mean_distance_from_Ti_to_its_3_nearest_C_Å": [2.037, 2.047, 2.056], "mean_distance_from_O_to_its_3_nearest_Si_Å": [1.895, 1.908, 1.921]}, "charge_0": {"change_in_formation_energy_meV": [127, 0, -127], "mean_distance_from_Ti_to_its_3_nearest_C_Å": [2.056, 2.065, 2.075], "mean_distance_from_O_to_its_2_nearest_Si_Å": [1.685, 1.691, 1.697]}, "(+2/+1)_above_the_valence_band_eV": [1.592, 1.564, 1.535], "(+1/0)_above_the_valence_band_eV": [2.301, 2.26, 2.218]}, "biaxial_strain_on_(0 0 1)": {"strain_%": [-2.0, -1.0, 0.0, 1.0, 2.0], "stress_GPa": [-13.7, -6.58, 0.0, 6.06, 11.62], "volume_change_per_unit_strain": 1.8, "band_gap_eV": [2.986, 3.073, 3.146, 3.145, 3.042], "rise_of_the_valence_top_beyond_its_mean_slope_meV": [13, 3, 0, 64, 161], "charge_+2": {"change_in_formation_energy_meV": [400, 198, 0, -76, -95], "the_same_at_the_conduction_band_meV": [80, 52, 0, -78, -303], "mean_distance_from_Ti_to_its_3_nearest_C_Å": [1.954, 1.965, 1.975, 1.986, 1.997], "mean_distance_from_O_to_its_3_nearest_Si_Å": [1.933, 1.943, 1.954, 1.966, 1.979]}, "charge_+1": {"change_in_formation_energy_meV": [430, 216, 0, -157, -287], "the_same_at_the_conduction_band_meV": [270, 143, 0, -158, -391], "mean_distance_from_Ti_to_its_3_nearest_C_Å": [2.019, 2.033, 2.047, 2.06, 2.073], "mean_distance_from_O_to_its_3_nearest_Si_Å": [1.887, 1.897, 1.908, 1.919, 1.931]}, "charge_0": {"change_in_formation_energy_meV": [180, 96, 0, -106, -220], "mean_distance_from_Ti_to_its_3_nearest_C_Å": [2.035, 2.051, 2.065, 2.08, 2.095], "mean_distance_from_O_to_its_2_nearest_Si_Å": [1.67, 1.68, 1.691, 1.701, 1.712]}, "(+2/+1)_above_the_valence_band_eV": [1.595, 1.582, 1.564, 1.483, 1.373], "(+1/0)_above_the_valence_band_eV": [2.009, 2.139, 2.26, 2.311, 2.326]}, "uniaxial_stress_along_[1 0 0]_unless_another_is_named": {"strain_%": [-1.0, 0.0, 1.0], "stress_GPa": [-5.12, 0.0, 4.87], "volume_change_per_unit_strain": 0.71, "band_gap_eV": [3.04, 3.146, 3.069], "rise_of_the_valence_top_beyond_its_mean_slope_meV": [55, 0, 50], "charge_+2": {"direction": ["[0 1 0]", null, "[1 0 0]"], "change_in_formation_energy_meV": [136, 0, -4], "the_same_at_the_conduction_band_meV": [-76, 0, -158], "mean_distance_from_Ti_to_its_3_nearest_C_Å": [1.97, 1.975, 1.979], "mean_distance_from_O_to_its_3_nearest_Si_Å": [1.943, 1.954, 1.955]}, "charge_+1": {"direction": ["[0 1 0]", null, "[1 0 0]"], "change_in_formation_energy_meV": [107, 0, -54], "the_same_at_the_conduction_band_meV": [1, 0, -131], "mean_distance_from_Ti_to_its_3_nearest_C_Å": [2.04, 2.047, 2.052], "mean_distance_from_O_to_its_3_nearest_Si_Å": [1.897, 1.908, 1.909]}, "charge_0": {"direction": ["[0 1 0]", null, "[1 0 0]"], "change_in_formation_energy_meV": [-18, 0, -70], "mean_distance_from_Ti_to_its_3_nearest_C_Å": [2.058, 2.065, 2.07], "mean_distance_from_O_to_its_2_nearest_Si_Å": [1.682, 1.691, 1.692]}, "(+2/+1)_above_the_valence_band_eV": [1.535, 1.564, 1.514], "(+1/0)_above_the_valence_band_eV": [2.134, 2.26, 2.243]}}, "run_times": ["HSE06 relaxation and search for lower states of the perfect supercell, in the DFT code (400 atoms): 40 s on one H200.", "HSE06 relaxation and search for lower states, in the DFT code, 3 runs (400 atoms): 62 to 82 s each on one H100.", "HSE06 relaxations and searches for lower states under strain of the perfect supercell, in the DFT code, 2 runs (400 atoms): 72 to 77 s each on one H200.", "HSE06 relaxations and searches for lower states under strain of the perfect supercell, in the DFT code, 2 runs (400 atoms): 73 to 140 s each on one H100.", "HSE06 relaxations and searches for lower states under strain, in the DFT code, 3 runs (400 atoms): 410 to 581 s each on one H100.", "DD-r²SCAN relaxation and search for lower states of the perfect supercell, in the DFT code (400 atoms): 55 s on one H200.", "DD-r²SCAN relaxation and search for lower states, in the DFT code, 3 runs (400 atoms): 78 to 106 s each on one H100.", "r²SCAN relaxation and search for lower states of the perfect supercell, in the DFT code (400 atoms): 135 s on 16 vCPUs (AMD EPYC).", "r²SCAN relaxation and search for lower states, in the DFT code, 3 runs (400 atoms): 354 to 886 s each on 16 vCPUs (AMD EPYC 9755, Intel Xeon 6975P-C, Intel Xeon Platinum 8488C)."]}